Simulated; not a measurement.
{"material": "P6/mmm VB₂(10-11) on Fm-3m PbTe(111)", "family": "metals on semiconductors and insulators", "design": {"substrate": "PbTe", "film": "VB2", "fit": 1}, "method": "One abrupt interface between two stoichiometric slabs in vacuum, at 0 K, with the film strained to the substrate. Indices are on the axes of each space group's standard setting. Each crystal was relaxed beforehand in r²SCAN+rVV10 in VASP. The learned potential PET-MAD ranked its faces and endings, and with D3 chose the arrangement, and but for magnetic metals and some other magnets set the film's thinning and inner displacements and each slab's far face, which DFT holds as they are. r²SCAN+rVV10 in our DFT code (PAW, 480 eV, dipole correction) relaxed up to 6 Å on each side of the interface, and the same atoms of each slab alone, for up to three pairs of endings. The values are those of the pair with the highest work of separation less the cost of its two cuts, which is the potential's less what the bare slabs gain in DFT. Band edges are those of the unstrained bulk crystals in HSE06, plus any spin–orbit shift, lined up by the atoms' potentials in each slab's middle, and followed to the interface along any field there. The spin–orbit shifts of PbTe are HSE06's own, on that build. They're how far the whole zone's edges move, against the mean potential, when the coupling is turned on.", "check_against_measurements": {"summary": "The barriers were compared with published measurements on 249 pairs, whatever face was measured and with a pair's two barriers related by its measured gap, and were 0.45 eV off for electrons and 0.53 for holes (root mean square), with the largest misses on wide gaps. Their differences between two substrates under one metal beat predicting none, though for electrons only narrowly without the gaps of over 5 eV, but those between two metals on one substrate didn't: they were 0.44 eV off against 0.38, though 70% of those measured at 0.2 eV or more had the right sign. The works were compared with those of 62 pairs, mostly from liquid drops on ceramics or glass and then raised by 28% (the median by which the solid metals' calculated surface energies exceed their liquids' measured surface tensions), and were 0.76 J/m² too high on average, most of all on nitrides, SiC and diamond, and their differences were worse than predicting none (1.04 against 0.54 J/m²). The dipole is unchecked. Where two metals' barriers were calculated to differ by 0.65 eV or more, the measured difference was typically a third of that, so a ranking of metals is the calculation's, and may not hold in real contacts. The 25 electron barriers that were calculated at 0.6 eV or less, with 1.5 eV or more for holes, were 0.5 eV too low on average. About a fifth of the library was added after this comparison: most of its magnets, ordered alloys and semimetals, every crystal of over 24 atoms, and those with Pr, Nd or a noble gas. Eleven electron barriers with those metals, seven of them Cr's, were then 0.77 eV off, or 0.43 without Cr on BN, which was 2.2 eV too low. Three more were stopped unfinished.", "properties": {"electron barrier": {"bar": "missed, with an error in a change of substrate of 0.63 eV, against a bar of 0.40 and 1.31 for predicting no change", "least_change_taken_as_resolved": "0.65 eV"}, "hole barrier": {"bar": "missed, with an error in a change of substrate of 0.80 eV, against a bar of 0.40 and 1.71 for predicting no change", "least_change_taken_as_resolved": "0.8 eV"}}, "failed": {"a barrier's change between two metals on one substrate": "an error of 0.44 eV, against a bar of 0.40 and 0.38 for predicting no change", "work of separation": "an error in a change of 1.04 J/m², against a bar of 0.45 and 0.54 for predicting no change"}}, "known_limit": "Against measurements of liquid metals on crystals with a gap, this method's works of separation did worse than predicting no change. They are those of ideal, clean faces, and can be many times the measured ones, above all on diamond, SiC and nitrides. Our DFT code often warns that a k-mesh, which is shifted off Γ, lacks the crystal's symmetry. For 107 bulk crystals with that warning, the HSE06 gaps were within 0.1 eV of VASP's. Its effect on the slabs is untested.", "warnings": ["Nothing tests how far the two crystals would react in time, or whether this interface could be grown. Other faces, endings or oxygen contents can give very different values."], "caution": "Some of these results are doubtful; see the notes after them.", "substrate": {"formula": "PbTe", "space_group": "Fm-3m", "lattice_lengths_A": [6.508, 6.508, 6.508], "face": "(111)", "cells_in_the_ending": 2, "outer_planes_before_relaxing": "Pb, Te₂ at 1.9 Å", "on_the_relaxed_bare_face": "each element's outermost atom lies at a depth of 0.0 Å for Pb and 1.4 Å for Te", "hse06_gap_eV": 0.2, "r2scan_rvv10_gap_without_spin_orbit_coupling_eV": 1.03, "spin_orbit_coupling_included": true, "bare_ionisation_energy_eV": 4.29, "bare_electron_affinity_eV": 4.09}, "film": {"formula": "VB2", "space_group": "P6/mmm", "lattice_lengths_A": [2.986, 2.986, 3.008], "face": "(10-11)", "cells_in_the_ending": 1, "outer_planes_before_relaxing": "B, V at 0.3 Å, B at 0.7 Å, B at 2.0 Å", "on_the_relaxed_bare_face": "each element's outermost atom lies at a depth of 0.0 Å for B and 0.4 Å for V", "note": "The lattice lengths are the unstrained crystal's, and the bare levels the strained film's.", "bare_work_function_eV": 4.71}, "fit": "6 cells of VB₂(10-11) on 4 of PbTe(111), with [10-1-2] along [1-21], in 73.4 Å² and 156 atoms; the film is strained by +2.8% and +0.5% in the plane and −0.3% along its normal", "values": {"electron_barrier_eV": null, "hole_barrier_eV": null, "work_of_separation_J_per_m2": 0.65, "shortest_distance_across_A": 2.79, "interface_dipole_eV": null}, "standard_errors": {"electron_barrier_eV": null, "hole_barrier_eV": null, "interface_dipole_eV": null}, "definitions": {"electron_barrier_eV": "The substrate's conduction edge less the Fermi level.", "hole_barrier_eV": "The Fermi level less the substrate's valence edge.", "work_of_separation_J_per_m2": "The energy to part the interface into two relaxed slabs, with the film still strained.", "shortest_distance_across_A": "The shortest distance between an atom of the substrate and one of the film.", "interface_dipole_eV": "How far joining raises the film's levels against the substrate's, from where a common vacuum level puts them.", "standard_errors": "Rough allowances for tied endings, a field in a slab, charge in r²SCAN's bands or a semimetal's gap on the k-mesh. They aren't statistical, and leave out the method's own error."}, "search": ["the learned potential PET-MAD, with D3's dispersion, relaxed 32 placings, and has a work of separation of 0.71 J/m² for this one", "PbTe(111) is made neutral by a partly filled outer plane, and ends, before relaxing and in 2 cells of its face, in Pb, Te₂ at 1.9 Å", "VB₂ ends, before relaxing and in one cell of its face, in B, V at 0.3 Å, B at 0.7 Å, B at 2.0 Å"], "other_endings": [], "bonding": "shortest distance across 2.79 Å (V–Pb, the film's atom first); contacts within 1.17 times their covalent radii and 0.7 Å of both atoms' shortest: V–Pb 2.7 per nm² at 2.79 Å", "structure": {"cell_A": [[0.0, 7.97, 0.0], [-9.203, 0.0, 0.0], [0.0, 0.0, 48.0]], "symbols": "Pb Te Te Pb Pb Te Te Pb Pb Te Te Pb Pb Te Te Pb Pb Te Te Pb Pb Te Te Pb Pb Te Te Pb Pb Te Te Pb Pb Te Te Pb Pb Te Te Pb Pb Te Te Pb Pb Te Te Pb B V B B V B B V B B V B B V B B V B B V B B V B B V B B V B B V B B V B B V B B V B B V B B V B B V B B V B B V B B V B B V B B V B B V B B V B B V B B V B B V B B V B B V B B V B B V B B V B B V B B V B B V B B V B", "substrate_atoms": 48, "positions_from_the_learned_potential_A": [[-4.59, 0.08, 6.82], [-2.29, 6.65, 8.29], [-4.61, 2.64, 8.3], [-2.3, 1.4, 10.06], [-9.2, 5.35, 10.39], [-4.6, 0.0, 12.12], [-2.3, 3.99, 12.12], [-4.6, 2.66, 14.0], [-2.3, 6.64, 14.0], [-2.3, 1.33, 15.87], [-0.0, 5.31, 15.87], [-2.3, 3.99, 17.75], [-4.6, 7.97, 17.75], [-4.6, 2.66, 19.63], [-2.3, 6.64, 19.63], [-4.6, 5.31, 21.51], [-2.3, 1.33, 21.51], [-2.3, 4.01, 23.32], [-4.61, 7.93, 23.37], [-2.29, 6.61, 25.18], [-4.61, 2.59, 25.4], [-4.61, 5.4, 26.93], [-2.3, 1.28, 27.11], [-2.38, 3.89, 28.59], [-9.19, 0.08, 6.82], [-6.9, 6.65, 8.29], [-0.01, 2.64, 8.3], [-6.9, 1.4, 10.06], [-4.59, 5.35, 10.39], [0.0, 0.0, 12.12], [-6.9, 3.99, 12.12], [0.0, 2.66, 14.0], [-6.9, 6.64, 14.0], [-6.9, 1.33, 15.87], [-4.6, 5.31, 15.87], [-6.9, 3.99, 17.75], [0.0, 0.0, 17.75], [0.0, 2.66, 19.63], [-6.9, 6.64, 19.63], [0.0, 5.31, 21.51], [-6.9, 1.33, 21.51], [-6.91, 4.01, 23.32], [-0.0, 0.03, 23.32], [-6.91, 6.62, 25.18], [-9.2, 2.58, 25.43], [-0.01, 5.32, 27.24], [-6.91, 1.27, 27.12], [-6.83, 3.89, 28.59], [-3.09, 5.35, 41.18], [-3.09, 7.69, 40.78], [-4.62, 5.97, 40.78], [-4.62, 7.05, 39.28], [-3.08, 5.33, 38.91], [-3.09, 7.61, 38.63], [-4.62, 4.75, 37.32], [-4.62, 7.01, 37.0], [-3.09, 5.29, 36.68], [-3.09, 6.43, 35.37], [-4.62, 4.71, 35.06], [-4.62, 6.98, 34.74], [-3.09, 4.12, 33.43], [-3.09, 6.39, 33.14], [-4.62, 4.68, 32.78], [-4.62, 5.75, 31.29], [-3.09, 4.04, 31.29], [-3.09, 6.38, 30.87], [-6.15, 5.35, 41.18], [-6.15, 7.69, 40.78], [-7.69, 5.97, 40.78], [-7.69, 7.05, 39.28], [-6.15, 5.33, 38.91], [-6.15, 7.61, 38.63], [-7.69, 4.75, 37.32], [-7.69, 7.01, 37.0], [-6.15, 5.29, 36.68], [-6.15, 6.43, 35.37], [-7.69, 4.71, 35.06], [-7.69, 6.98, 34.73], [-6.16, 4.12, 33.43], [-6.15, 6.39, 33.14], [-7.69, 4.68, 32.77], [-7.69, 5.76, 31.28], [-6.16, 4.04, 31.29], [-6.15, 6.38, 30.87], [-4.62, 1.36, 41.18], [-4.62, 3.71, 40.78], [-6.15, 1.99, 40.78], [-6.15, 3.06, 39.28], [-4.62, 1.35, 38.91], [-4.62, 3.62, 38.63], [-6.15, 0.76, 37.32], [-6.15, 3.02, 37.0], [-4.62, 1.31, 36.68], [-4.62, 2.44, 35.37], [-6.16, 0.73, 35.06], [-6.15, 2.99, 34.73], [-4.62, 0.13, 33.43], [-4.62, 2.41, 33.14], [-6.15, 0.69, 32.77], [-6.15, 1.76, 31.29], [-4.62, 0.05, 31.28], [-4.62, 2.38, 30.87], [-0.02, 5.35, 41.18], [-0.02, 7.69, 40.78], [-1.55, 5.97, 40.78], [-1.55, 7.05, 39.28], [-0.02, 5.33, 38.91], [-0.02, 7.61, 38.63], [-1.55, 4.75, 37.32], [-1.55, 7.01, 37.0], [-0.02, 5.29, 36.68], [-0.02, 6.43, 35.37], [-1.55, 4.71, 35.06], [-1.55, 6.98, 34.73], [-0.02, 4.12, 33.42], [-0.02, 6.39, 33.14], [-1.55, 4.68, 32.77], [-1.55, 5.76, 31.28], [-0.02, 4.05, 31.28], [-0.02, 6.37, 30.87], [-7.69, 1.36, 41.18], [-7.69, 3.71, 40.78], [-0.02, 1.99, 40.78], [-0.02, 3.06, 39.28], [-7.69, 1.35, 38.91], [-7.69, 3.62, 38.63], [-0.02, 0.76, 37.32], [-0.02, 3.02, 37.0], [-7.69, 1.31, 36.68], [-7.69, 2.44, 35.37], [-0.02, 0.73, 35.06], [-0.02, 2.99, 34.73], [-7.69, 0.13, 33.42], [-7.68, 2.41, 33.14], [-0.02, 0.69, 32.76], [-0.02, 1.77, 31.28], [-7.68, 0.05, 31.26], [-7.69, 2.37, 30.88], [-1.55, 1.36, 41.18], [-1.55, 3.71, 40.78], [-3.08, 1.99, 40.78], [-3.09, 3.06, 39.28], [-1.55, 1.35, 38.91], [-1.55, 3.62, 38.63], [-3.09, 0.76, 37.32], [-3.09, 3.02, 37.0], [-1.55, 1.31, 36.68], [-1.55, 2.44, 35.37], [-3.09, 0.73, 35.06], [-3.09, 2.99, 34.73], [-1.55, 0.13, 33.42], [-1.56, 2.41, 33.13], [-3.09, 0.69, 32.77], [-3.09, 1.76, 31.29], [-1.56, 0.05, 31.26], [-1.55, 2.37, 30.88]], "relaxed_positions_A": [[-4.59, 0.08, 6.82], [-2.29, 6.65, 8.29], [-4.61, 2.64, 8.3], [-2.3, 1.4, 10.06], [-9.2, 5.35, 10.39], [-4.6, 0.0, 12.12], [-2.3, 3.99, 12.12], [-4.6, 2.66, 14.0], [-2.3, 6.64, 14.0], [-2.3, 1.33, 15.87], [0.0, 5.31, 15.87], [-2.3, 3.99, 17.75], [-4.6, 7.97, 17.75], [-4.6, 2.66, 19.63], [-2.3, 6.64, 19.63], [-4.6, 5.31, 21.51], [-2.3, 1.33, 21.51], [-2.29, 3.98, 23.37], [-4.6, 7.96, 23.41], [-2.3, 6.59, 25.1], [-4.6, 2.58, 25.41], [-4.61, 5.43, 26.96], [-2.31, 1.23, 27.21], [-2.45, 3.86, 28.53], [-9.19, 0.08, 6.82], [-6.9, 6.65, 8.29], [-0.01, 2.64, 8.3], [-6.9, 1.4, 10.06], [-4.59, 5.35, 10.39], [0.0, 0.0, 12.12], [-6.9, 3.99, 12.12], [0.0, 2.66, 14.0], [-6.9, 6.64, 14.0], [-6.9, 1.33, 15.87], [-4.6, 5.31, 15.87], [-6.9, 3.99, 17.75], [0.0, 0.0, 17.75], [0.0, 2.66, 19.63], [-6.9, 6.64, 19.63], [0.0, 5.31, 21.51], [-6.9, 1.33, 21.51], [-6.92, 3.97, 23.37], [-0.0, 0.04, 23.37], [-6.91, 6.59, 25.1], [-9.21, 2.55, 25.49], [-0.01, 5.26, 27.39], [-6.9, 1.23, 27.21], [-6.76, 3.86, 28.53], [-3.09, 5.35, 41.16], [-3.09, 7.7, 40.76], [-4.62, 5.98, 40.76], [-4.62, 7.05, 39.26], [-3.09, 5.34, 38.89], [-3.09, 7.61, 38.6], [-4.62, 4.75, 37.29], [-4.62, 7.01, 36.98], [-3.09, 5.3, 36.65], [-3.09, 6.43, 35.35], [-4.62, 4.72, 35.04], [-4.62, 6.99, 34.7], [-3.09, 4.14, 33.4], [-3.09, 6.42, 33.1], [-4.62, 4.71, 32.73], [-4.62, 5.79, 31.24], [-3.08, 4.08, 31.24], [-3.09, 6.4, 30.84], [-6.15, 5.35, 41.16], [-6.15, 7.7, 40.76], [-7.69, 5.98, 40.76], [-7.69, 7.05, 39.26], [-6.15, 5.34, 38.89], [-6.15, 7.61, 38.6], [-7.69, 4.75, 37.29], [-7.69, 7.01, 36.98], [-6.15, 5.3, 36.65], [-6.15, 6.43, 35.35], [-7.69, 4.72, 35.04], [-7.69, 6.99, 34.7], [-6.15, 4.14, 33.4], [-6.15, 6.42, 33.1], [-7.69, 4.71, 32.73], [-7.69, 5.79, 31.24], [-6.16, 4.08, 31.24], [-6.15, 6.4, 30.84], [-4.62, 1.36, 41.16], [-4.62, 3.71, 40.76], [-6.15, 1.99, 40.76], [-6.15, 3.06, 39.26], [-4.62, 1.35, 38.89], [-4.62, 3.62, 38.6], [-6.15, 0.76, 37.29], [-6.15, 3.02, 36.98], [-4.62, 1.31, 36.65], [-4.62, 2.45, 35.35], [-6.15, 0.73, 35.03], [-6.15, 3.0, 34.7], [-4.62, 0.15, 33.4], [-4.62, 2.44, 33.1], [-6.15, 0.72, 32.72], [-6.15, 1.79, 31.25], [-4.62, 0.09, 31.23], [-4.62, 2.4, 30.83], [-0.02, 5.35, 41.16], [-0.02, 7.7, 40.76], [-1.55, 5.98, 40.76], [-1.55, 7.05, 39.26], [-0.02, 5.34, 38.89], [-0.02, 7.61, 38.6], [-1.55, 4.75, 37.29], [-1.55, 7.01, 36.98], [-0.02, 5.3, 36.65], [-0.02, 6.43, 35.35], [-1.55, 4.72, 35.04], [-1.55, 6.99, 34.7], [-0.02, 4.14, 33.4], [-0.02, 6.42, 33.11], [-1.55, 4.71, 32.73], [-1.55, 5.79, 31.24], [-0.02, 4.08, 31.25], [-0.02, 6.39, 30.84], [-7.69, 1.36, 41.16], [-7.69, 3.71, 40.76], [-0.02, 1.99, 40.76], [-0.02, 3.06, 39.26], [-7.69, 1.35, 38.89], [-7.69, 3.62, 38.6], [-0.02, 0.76, 37.29], [-0.02, 3.02, 36.98], [-7.69, 1.31, 36.65], [-7.69, 2.45, 35.35], [-0.02, 0.73, 35.03], [-0.02, 3.0, 34.7], [-7.69, 0.15, 33.4], [-7.68, 2.43, 33.1], [-0.02, 0.72, 32.71], [-0.02, 1.8, 31.21], [-7.68, 0.09, 31.22], [-7.69, 2.39, 30.86], [-1.55, 1.36, 41.16], [-1.55, 3.71, 40.76], [-3.09, 1.99, 40.76], [-3.09, 3.06, 39.26], [-1.55, 1.35, 38.89], [-1.55, 3.62, 38.6], [-3.09, 0.76, 37.29], [-3.09, 3.02, 36.98], [-1.55, 1.31, 36.65], [-1.55, 2.45, 35.35], [-3.09, 0.73, 35.03], [-3.09, 3.0, 34.7], [-1.55, 0.15, 33.4], [-1.56, 2.43, 33.1], [-3.09, 0.72, 32.72], [-3.09, 1.79, 31.25], [-1.56, 0.09, 31.22], [-1.55, 2.39, 30.86]], "largest_force_eV_per_A": 0.023}, "notes_on_the_results": {"warnings": ["PbTe's bare levels, and so the dipole, are those of its partly filled plane, and may be far from a real surface's. So may the line-up, where the crystals hardly bond.", "Spin–orbit coupling may close or invert PbTe's gap, so its edges may be out by a few tenths of an eV.", "The comparison with measurements had no search of the whole zone, and took every spin–orbit shift from r²SCAN, so it doesn't test how the edges of PbTe are found here."], "why_null": "Values of electron_barrier_eV, hole_barrier_eV and interface_dipole_eV that aren't known to be sound are left out."}, "run_times": ["structure search with the learned potential PET-MAD and D3 (156 atoms): 255 s on 16 vCPUs (AMD EPYC).", "r²SCAN+rVV10 potentials and edges of a bulk crystal in our DFT code (2 atoms): 8 s on 16 vCPUs (Intel Xeon).", "HSE06 band edges of a bulk crystal in our DFT code (2 atoms): 7 s on 16 vCPUs (AMD EPYC).", "r²SCAN+rVV10 relaxation of a slab in our DFT code, 3 runs (48 to 156 atoms): 45 to 256 s each on 16 vCPUs (AMD EPYC).", "r²SCAN+rVV10 single point of a slab in our DFT code, 3 runs (48 to 156 atoms): 21 to 241 s each on 16 vCPUs (AMD EPYC, Intel Xeon).", "HSE06 band edges of PbTe, at listed points and over the zone, in our DFT code (2 atoms): 8 s on 16 vCPUs (AMD EPYC).", "HSE06 band edges of PbTe over the zone, without and with spin–orbit coupling, each started from r²SCAN, in our DFT code (2 atoms): 23 s on 16 vCPUs (Intel Xeon)."]}